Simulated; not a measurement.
{"series": "Clusters of 5 atoms on 4H-SiC(0001), with one H on each top Si atom", "what_changes": "the metal", "about": "These values are gathered from the members' own records, and the series may have further members that aren't given here. A pair of members is compared in the methods that have both. The methods disagree on it if two put it in opposite orders, each by more than any stated margin, and it's otherwise too close to tell if one is within that margin. Signs are counted likewise. A percentage is null where the mean size is within the margin. Agreement between methods doesn't show that they're right.", "quantities": [{"quantity": "heaped less flat, for the whole cluster (positive if flat is lower), in eV", "methods_and_checks": ["Slab DFT in our DFT code, on the lowest flat and heaped clusters that a search with learned potentials and DFT found. Each semilocal method relaxed those, and any hybrid's or VASP's values are single points. A positive binding is a gain. One that breaks or much stretches a bond of the slab counts as reacted, and is used only where no other was found, or where most clusters react. A cluster is heaped if an atom sits on top of others, or stands over 1.2 Å above one and clearly further from the slab, so an upright one counts. Any other is called flat, and can be tilted, puckered or even three-dimensional. Either may be a saddle. This method missed our own marks against measurements. In r²SCAN+rVV10, dimers' binding on metals had a median error of 47% (0.09 eV; always guessing the measured median gives 34%), too strong in 6 of 14, with the right sign in 10 of 11 changes over 0.1 eV. Lone atoms' binding, nearly all on metals, had a median error of 26% (0.53 eV; always guessing the measured median gives 15%), too strong in 21 of 26, with the right sign in 48 of 62 changes over 0.1 eV. Whether the flat cluster of six is the lower gave the observed wetting in 50 of 59 pairs, and wrongly said 'wets' in 9 and 'does not wet' in 0, while guessing that metals alone are wetted gets 50. No nitride, silica or passivated face was among these. The search can miss a form's lowest cluster, and the slab, its mesh or a sheet's cell can be too small. A search of twice the effort from another seed, on 25 random pairs whose surface mostly stays intact, ended over 0.1 eV lower for 8 of 129 structures and as much higher for 1 (by at most 1.2 eV, or 11% of that one's binding against free atoms). It found 6 forms that the first hadn't, and missed 3. With a denser mesh (and a metal one layer thicker) or a wider sheet, the binding per atom of 12 clusters of four against free atoms moved by at most 0.09 eV (2%). Heaped less flat moved by at most 0.11 eV (10% of its mean size), but for one case whose new search missed the lowest heap, by 2.0 eV."], "members": [{"member": "Ag", "note": "Its flat form's atoms differ in height by 0.8 Å, so that form isn't a level layer.", "r²SCAN+rVV10": 0.0}, {"member": "Al", "note": "A reacted structure lies 0.5 eV lower in r²SCAN+rVV10. In PBEsol its lone adatom is another, from a wider search. Its own record lists doubts.", "r²SCAN+rVV10": -0.02, "PBEsol": -0.26, "rev-vdW-DF2": -0.1}, {"member": "Cu", "note": "Its flat form's atoms differ in height by 1.0 Å, so that form isn't a level layer. A reacted structure lies 1.4 eV lower in r²SCAN+rVV10. In PBEsol its lone adatom is another, from a wider search. Its own record lists doubts.", "r²SCAN+rVV10": -0.17}, {"member": "Sb", "note": "Its own record lists doubts.", "r²SCAN+rVV10": -0.98, "PBEsol": -1.08, "rev-vdW-DF2": -0.86}, {"member": "Sn", "note": "Its own record lists doubts.", "r²SCAN+rVV10": -0.91, "PBEsol": -1.17, "rev-vdW-DF2": -0.96}, {"member": "Zn", "note": "Its own record lists doubts.", "r²SCAN+rVV10": -0.34, "PBEsol": -0.3, "rev-vdW-DF2": -0.19}], "agreement": {"margin": 0.05, "all methods": {"on_each_member's_sign": {"agree": 3, "disagree": 0, "too_close_to_tell": 1}, "on_each_pair's_order": {"agree": 4, "disagree": 1, "too_close_to_tell": 1}}, "PBEsol against r²SCAN+rVV10": {"on_each_member's_sign": {"agree": 3, "disagree": 0, "too_close_to_tell": 1}, "on_each_pair's_order": {"agree": 4, "disagree": 1, "too_close_to_tell": 1}, "mean_difference": -0.14, "mean_absolute_difference_as_percent_of_the_mean_size": 28.4, "mean_absolute_difference_in_changes_between_members_as_percent_of_their_mean_size": 30.1}, "rev-vdW-DF2 against r²SCAN+rVV10": {"on_each_member's_sign": {"agree": 3, "disagree": 0, "too_close_to_tell": 1}, "on_each_pair's_order": {"agree": 5, "disagree": 1}, "mean_difference": 0.035, "mean_absolute_difference_as_percent_of_the_mean_size": 17.8, "mean_absolute_difference_in_changes_between_members_as_percent_of_their_mean_size": 24.9}}}, {"quantity": "binding per atom, against lone adatoms, in eV", "methods_and_checks": ["Slab DFT in our DFT code, on the lowest flat and heaped clusters that a search with learned potentials and DFT found. Each semilocal method relaxed those, and any hybrid's or VASP's values are single points. A positive binding is a gain. One that breaks or much stretches a bond of the slab counts as reacted, and is used only where no other was found, or where most clusters react. A cluster is heaped if an atom sits on top of others, or stands over 1.2 Å above one and clearly further from the slab, so an upright one counts. Any other is called flat, and can be tilted, puckered or even three-dimensional. Either may be a saddle. This method missed our own marks against measurements. In r²SCAN+rVV10, dimers' binding on metals had a median error of 47% (0.09 eV; always guessing the measured median gives 34%), too strong in 6 of 14, with the right sign in 10 of 11 changes over 0.1 eV. Lone atoms' binding, nearly all on metals, had a median error of 26% (0.53 eV; always guessing the measured median gives 15%), too strong in 21 of 26, with the right sign in 48 of 62 changes over 0.1 eV. Whether the flat cluster of six is the lower gave the observed wetting in 50 of 59 pairs, and wrongly said 'wets' in 9 and 'does not wet' in 0, while guessing that metals alone are wetted gets 50. No nitride, silica or passivated face was among these. The search can miss a form's lowest cluster, and the slab, its mesh or a sheet's cell can be too small. A search of twice the effort from another seed, on 25 random pairs whose surface mostly stays intact, ended over 0.1 eV lower for 8 of 129 structures and as much higher for 1 (by at most 1.2 eV, or 11% of that one's binding against free atoms). It found 6 forms that the first hadn't, and missed 3. With a denser mesh (and a metal one layer thicker) or a wider sheet, the binding per atom of 12 clusters of four against free atoms moved by at most 0.09 eV (2%). Heaped less flat moved by at most 0.11 eV (10% of its mean size), but for one case whose new search missed the lowest heap, by 2.0 eV."], "members": [{"member": "Ag", "note": "Its flat form's atoms differ in height by 0.8 Å, so that form isn't a level layer.", "r²SCAN+rVV10": 1.2, "PBEsol": 1.2, "rev-vdW-DF2": 1.16}, {"member": "Al", "note": "A reacted structure lies 0.5 eV lower in r²SCAN+rVV10. In PBEsol its lone adatom is another, from a wider search. Its own record lists doubts.", "r²SCAN+rVV10": 1.65, "PBEsol": 1.44, "rev-vdW-DF2": 1.42}, {"member": "Cu", "note": "Its flat form's atoms differ in height by 1.0 Å, so that form isn't a level layer. A reacted structure lies 1.4 eV lower in r²SCAN+rVV10. In PBEsol its lone adatom is another, from a wider search. Its own record lists doubts.", "r²SCAN+rVV10": 1.45, "rev-vdW-DF2": 1.38}, {"member": "Sb", "note": "Its own record lists doubts.", "r²SCAN+rVV10": 2.08, "PBEsol": 2.43, "rev-vdW-DF2": 2.21}, {"member": "Sn", "note": "Its own record lists doubts.", "r²SCAN+rVV10": 2.06, "PBEsol": 2.25, "rev-vdW-DF2": 2.09}, {"member": "Zn", "note": "Its own record lists doubts.", "r²SCAN+rVV10": 0.35, "PBEsol": 0.37, "rev-vdW-DF2": 0.16}], "agreement": {"margin": 0.04, "all methods": {"on_each_member's_sign": {"agree": 6, "disagree": 0}, "on_each_pair's_order": {"agree": 13, "disagree": 0, "too_close_to_tell": 2}}, "rev-vdW-DF2 against r²SCAN+rVV10": {"on_each_member's_sign": {"agree": 6, "disagree": 0}, "on_each_pair's_order": {"agree": 13, "disagree": 0, "too_close_to_tell": 2}, "mean_difference": -0.0617, "mean_absolute_difference_as_percent_of_the_mean_size": 7.8, "mean_absolute_difference_in_changes_between_members_as_percent_of_their_mean_size": 21.8}, "PBEsol against r²SCAN+rVV10": {"on_each_member's_sign": {"agree": 5, "disagree": 0}, "on_each_pair's_order": {"agree": 9, "disagree": 0, "too_close_to_tell": 1}, "mean_difference": 0.07, "mean_absolute_difference_as_percent_of_the_mean_size": 10.5, "mean_absolute_difference_in_changes_between_members_as_percent_of_their_mean_size": 30.3}}}, {"quantity": "energy per atom over the bulk metal, in eV", "methods_and_checks": ["Slab DFT in our DFT code, on the lowest flat and heaped clusters that a search with learned potentials and DFT found. Each semilocal method relaxed those, and any hybrid's or VASP's values are single points. A positive binding is a gain. One that breaks or much stretches a bond of the slab counts as reacted, and is used only where no other was found, or where most clusters react. A cluster is heaped if an atom sits on top of others, or stands over 1.2 Å above one and clearly further from the slab, so an upright one counts. Any other is called flat, and can be tilted, puckered or even three-dimensional. Either may be a saddle. This method missed our own marks against measurements. In r²SCAN+rVV10, dimers' binding on metals had a median error of 47% (0.09 eV; always guessing the measured median gives 34%), too strong in 6 of 14, with the right sign in 10 of 11 changes over 0.1 eV. Lone atoms' binding, nearly all on metals, had a median error of 26% (0.53 eV; always guessing the measured median gives 15%), too strong in 21 of 26, with the right sign in 48 of 62 changes over 0.1 eV. Whether the flat cluster of six is the lower gave the observed wetting in 50 of 59 pairs, and wrongly said 'wets' in 9 and 'does not wet' in 0, while guessing that metals alone are wetted gets 50. No nitride, silica or passivated face was among these. The search can miss a form's lowest cluster, and the slab, its mesh or a sheet's cell can be too small. A search of twice the effort from another seed, on 25 random pairs whose surface mostly stays intact, ended over 0.1 eV lower for 8 of 129 structures and as much higher for 1 (by at most 1.2 eV, or 11% of that one's binding against free atoms). It found 6 forms that the first hadn't, and missed 3. With a denser mesh (and a metal one layer thicker) or a wider sheet, the binding per atom of 12 clusters of four against free atoms moved by at most 0.09 eV (2%). Heaped less flat moved by at most 0.11 eV (10% of its mean size), but for one case whose new search missed the lowest heap, by 2.0 eV."], "members": [{"member": "Ag", "note": "Its flat form's atoms differ in height by 0.8 Å, so that form isn't a level layer.", "r²SCAN+rVV10": 1.6, "PBEsol": 1.49, "rev-vdW-DF2": 1.36}, {"member": "Al", "note": "A reacted structure lies 0.5 eV lower in r²SCAN+rVV10. In PBEsol its lone adatom is another, from a wider search. Its own record lists doubts.", "r²SCAN+rVV10": 1.79, "PBEsol": 1.75, "rev-vdW-DF2": 1.53}, {"member": "Cu", "note": "Its flat form's atoms differ in height by 1.0 Å, so that form isn't a level layer. A reacted structure lies 1.4 eV lower in r²SCAN+rVV10. In PBEsol its lone adatom is another, from a wider search. Its own record lists doubts.", "r²SCAN+rVV10": 1.94, "rev-vdW-DF2": 1.71}, {"member": "Zn", "note": "Its own record lists doubts.", "r²SCAN+rVV10": 1.24, "PBEsol": 1.17, "rev-vdW-DF2": 0.85}], "agreement": {"margin": 0.04, "all methods": {"on_each_member's_sign": {"agree": 4, "disagree": 0}, "on_each_pair's_order": {"agree": 6, "disagree": 0}}, "rev-vdW-DF2 against r²SCAN+rVV10": {"on_each_member's_sign": {"agree": 4, "disagree": 0}, "on_each_pair's_order": {"agree": 6, "disagree": 0}, "mean_difference": -0.28, "mean_absolute_difference_as_percent_of_the_mean_size": 17.0, "mean_absolute_difference_in_changes_between_members_as_percent_of_their_mean_size": 21.8}, "PBEsol against r²SCAN+rVV10": {"on_each_member's_sign": {"agree": 3, "disagree": 0}, "on_each_pair's_order": {"agree": 3, "disagree": 0}, "mean_difference": -0.0733, "mean_absolute_difference_as_percent_of_the_mean_size": 4.8, "mean_absolute_difference_in_changes_between_members_as_percent_of_their_mean_size": 12.7}}}]}